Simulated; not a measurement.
{"material": "Pm-3m BaZrO₃(110) on Fd-3m MgSc₂S₄(110)", "family": "junctions of semiconductors and insulators", "design": {"substrate": "MgSc2S4", "film": "BaZrO3", "fit": 1}, "method": "One abrupt interface between two stoichiometric slabs in vacuum, at 0 K, with the film strained to the substrate. Indices are on the axes of each space group's standard setting. Each crystal was relaxed beforehand in r²SCAN+rVV10 in VASP. The learned potential PET-MAD ranked its faces and endings, and with D3 chose the arrangement, and but for magnetic metals and some other magnets set the film's thinning and inner displacements and each slab's far face, which DFT holds as they are. r²SCAN+rVV10 in our DFT code (PAW, 480 eV, dipole correction) relaxed up to 6 Å on each side of the interface, and the same atoms of each slab alone, for up to three pairs of endings. The values are those of the pair with the highest work of separation less the cost of its two cuts, which is the potential's less what the bare slabs gain in DFT. Band edges are those of the unstrained bulk crystals in HSE06, plus any spin–orbit shift from r²SCAN in VASP, lined up by the atoms' potentials in each slab's middle, and followed to the interface along any field there.", "check_against_measurements": {"summary": "The valence offsets were compared with published measurements on 103 pairs, whatever face was measured, and the conduction offsets on 40, many of them derived from measured gaps. They were 0.91 and 0.93 eV off (root mean square). Half of the valence offsets were within 0.38 eV, but 19 missed by over 1 eV, and the worst by 3.9 eV. Sorted afterwards, those with a face that is said to be made neutral by a partly filled plane, or with a warning of a field, did no better than predicting no change, and those with a gap of over 6 eV were about 1.2 eV off. The work and the dipole are unchecked. About a fifth of the library was added after this comparison: most of its magnets, ordered alloys and semimetals, every crystal of over 24 atoms, and those with Pr, Nd or a noble gas.", "properties": {"valence offset": {"bar": "missed, with a mean error in a change of 0.92 eV, against a bar of 0.35 and 1.76 for predicting no change", "least_change_taken_as_resolved": "0.95 eV"}, "conduction offset": {"bar": "missed, with a mean error in a change of 0.70 eV, against a bar of 0.35 and 1.42 for predicting no change", "least_change_taken_as_resolved": "0.95 eV"}}}, "known_limit": "Our DFT code often warns that a k-mesh, which is shifted off Γ, lacks the crystal's symmetry. For 107 bulk crystals with that warning, the HSE06 gaps were within 0.1 eV of VASP's. Its effect on the slabs is untested.", "warnings": ["Nothing tests how far the two crystals would react in time, or whether this interface could be grown. Other faces, endings or oxygen contents can give very different values."], "caution": "Some of these results are doubtful; see the notes after them.", "substrate": {"formula": "MgSc2S4", "space_group": "Fd-3m", "lattice_lengths_A": [10.634, 10.634, 10.634], "face": "(110)", "cells_in_the_ending": 1, "outer_planes_before_relaxing": "ScS₂, Mg₂Sc₂S₄ at 2.0 Å (the cut goes through a plane of Sc₂S₄, and leaves it partly filled, with ScS₂)", "on_the_relaxed_bare_face": "each element's outermost atom lies at a depth of 0.0 Å for S, 0.4 Å for Sc and 1.6 Å for Mg", "hse06_gap_eV": 2.61, "r2scan_rvv10_gap_without_spin_orbit_coupling_eV": 1.96, "spin_orbit_coupling_included": false, "bare_ionisation_energy_eV": 6.31, "bare_electron_affinity_eV": 3.71}, "film": {"formula": "BaZrO3", "space_group": "Pm-3m", "lattice_lengths_A": [4.195, 4.195, 4.195], "face": "(110)", "cells_in_the_ending": 1, "outer_planes_before_relaxing": "O, BaZrO at 1.5 Å, O₂ at 3.0 Å (the cut goes through a plane of O₂, and leaves it partly filled, with O)", "on_the_relaxed_bare_face": "each element's outermost atom lies at a depth of 0.0 Å for O, 1.0 Å for Ba and 1.1 Å for Zr", "note": "The lattice lengths are the unstrained crystal's, and the bare levels the strained film's.", "hse06_gap_eV": 4.68, "r2scan_rvv10_gap_without_spin_orbit_coupling_eV": 3.74, "spin_orbit_coupling_included": true, "bare_ionisation_energy_eV": 6.94, "bare_electron_affinity_eV": 2.26}, "fit": "3 cells of BaZrO₃(110) on 1 of MgSc₂S₄(110), with [1-11] along [1-10], in 80.0 Å² and 175 atoms; the film is strained by +3.5% and +3.5% in the plane and −2.1% along its normal", "values": {"valence_offset_eV": -1.9, "conduction_offset_eV": 0.18, "work_of_separation_J_per_m2": 1.63, "shortest_distance_across_A": 1.99, "interface_dipole_eV": -1.27, "alignment": "straddling (type I), with the lower conduction edge in MgSc₂S₄ and the higher valence edge in MgSc₂S₄"}, "standard_errors": {}, "definitions": {"valence_offset_eV": "The film's valence edge less the substrate's.", "conduction_offset_eV": "The film's conduction edge less the substrate's.", "work_of_separation_J_per_m2": "The energy to part the interface into two relaxed slabs, with the film still strained.", "shortest_distance_across_A": "The shortest distance between an atom of the substrate and one of the film.", "interface_dipole_eV": "How far joining raises the film's levels against the substrate's, from where a common vacuum level puts them."}, "search": ["the learned potential PET-MAD, with D3's dispersion, relaxed 32 placings, and has a work of separation of 1.66 J/m² for this one", "MgSc₂S₄ ends, before relaxing and in one cell of its face, in ScS₂, Mg₂Sc₂S₄ at 2.0 Å (the cut goes through a plane of Sc₂S₄, and leaves it partly filled, with ScS₂)", "BaZrO₃ ends, before relaxing and in one cell of its face, in O, BaZrO at 1.5 Å, O₂ at 3.0 Å (the cut goes through a plane of O₂, and leaves it partly filled, with O)"], "other_endings": [], "bonding": "shortest distance across 1.99 Å (O–Mg, the film's atom first); contacts within 1.17 times their covalent radii and 0.7 Å of both atoms' shortest: O–Mg 1.3 per nm² at 1.99 Å, O–Sc 5.0 per nm² at 1.99–2.09 Å, Zr–S 3.8 per nm² at 2.43–3.21 Å, Ba–S 5.0 per nm² at 2.94–3.53 Å", "structure": {"cell_A": [[7.52, 0.0, 0.0], [0.0, 10.634, 0.0], [0.0, 0.0, 53.76]], "symbols": "S Sc S Mg Mg Sc Sc S S S S S S Sc Sc S S Mg Mg Sc Sc S S S S S S Sc Sc S S Mg Mg Sc Sc S S S S S S Sc Sc S S Mg Mg Sc Sc S S S S S S Sc Sc S S Mg Mg Sc Sc S S S S S Sc S O Ba Zr O O O Ba Zr O O O Ba Zr O O O Ba Zr O O O Ba Zr O O O Ba Zr O O O Ba Zr O O O Ba Zr O O O Ba Zr O O O Ba Zr O O O Ba Zr O O O Ba Zr O O O Ba Zr O O O Ba Zr O O O Ba Zr O O O Ba Zr O O O Ba Zr O O O Ba Zr O O O Ba Zr O O O Ba Zr O O O Ba Zr O O", "substrate_atoms": 70, "positions_from_the_learned_potential_A": [[3.78, 6.37, 7.44], [3.76, 4.11, 7.96], [3.76, 1.55, 7.77], [3.76, 7.93, 9.27], [7.52, 5.18, 9.84], [2.06, 1.17, 9.62], [5.46, 1.18, 9.62], [5.6, 3.83, 9.58], [5.71, 9.4, 9.52], [1.92, 3.83, 9.57], [1.8, 9.39, 9.51], [3.76, 1.48, 11.39], [0.0, 1.29, 11.17], [0.0, 9.35, 11.28], [3.76, 4.07, 11.47], [3.76, 6.58, 11.49], [7.52, 6.78, 11.53], [0.0, 2.66, 13.28], [3.76, 0.0, 13.28], [5.64, 6.65, 13.28], [1.88, 6.65, 13.28], [1.77, 9.23, 13.28], [1.99, 4.07, 13.28], [5.75, 9.23, 13.28], [5.53, 4.07, 13.28], [0.0, 6.72, 15.05], [3.76, 6.57, 15.05], [3.76, 3.99, 15.16], [0.0, 9.3, 15.16], [0.0, 1.25, 15.27], [3.76, 1.41, 15.27], [3.76, 7.98, 17.04], [0.0, 5.32, 17.04], [1.88, 1.33, 17.04], [5.64, 1.33, 17.04], [5.53, 3.91, 17.04], [5.75, 9.38, 17.04], [1.99, 3.91, 17.04], [1.77, 9.38, 17.04], [3.76, 1.41, 18.81], [0.0, 1.25, 18.81], [0.0, 9.3, 18.92], [3.76, 3.99, 18.92], [3.76, 6.57, 19.03], [0.0, 6.72, 19.03], [0.0, 2.6, 20.84], [3.82, 10.52, 20.72], [5.64, 6.67, 20.79], [1.9, 6.67, 20.8], [1.78, 9.21, 20.81], [1.95, 4.07, 20.73], [5.85, 9.22, 20.93], [5.58, 4.07, 20.64], [0.01, 6.76, 22.51], [3.82, 6.51, 22.64], [3.78, 3.89, 22.48], [0.22, 9.25, 22.89], [0.11, 1.17, 22.86], [3.79, 1.31, 22.68], [4.09, 8.05, 24.63], [0.17, 5.09, 24.17], [1.94, 1.19, 24.67], [5.58, 1.3, 24.32], [5.7, 3.82, 24.03], [6.03, 9.55, 25.23], [2.13, 3.77, 24.4], [2.1, 9.36, 24.52], [3.96, 1.92, 26.13], [4.08, 4.96, 25.84], [0.95, 6.26, 26.06], [1.5, 0.78, 46.32], [3.8, 10.37, 45.36], [0.23, 10.5, 45.22], [6.22, 1.46, 45.24], [6.1, 9.35, 44.06], [1.11, 0.5, 43.6], [6.34, 1.53, 42.35], [5.1, 8.63, 42.41], [3.8, 10.38, 42.4], [1.31, 0.64, 40.93], [6.32, 9.5, 40.93], [3.81, 10.39, 39.48], [0.05, 10.39, 39.48], [6.32, 1.53, 39.48], [6.32, 9.5, 38.03], [1.31, 0.64, 38.03], [6.32, 1.53, 36.58], [5.07, 8.62, 36.58], [3.81, 10.39, 36.58], [1.31, 0.64, 35.13], [6.32, 9.5, 35.13], [3.81, 10.39, 33.68], [0.05, 10.39, 33.68], [6.32, 1.53, 33.68], [6.32, 9.5, 32.22], [1.31, 0.64, 32.22], [6.38, 1.49, 30.85], [5.09, 8.6, 30.76], [3.81, 10.37, 30.75], [1.31, 0.64, 29.3], [6.26, 9.46, 29.15], [3.83, 10.21, 27.91], [0.19, 10.48, 27.83], [6.38, 1.55, 28.18], [0.95, 1.01, 26.39], [4.01, 7.87, 46.32], [6.31, 6.83, 45.36], [2.74, 6.96, 45.22], [1.21, 8.55, 45.24], [1.09, 5.81, 44.06], [3.62, 7.59, 43.6], [1.33, 8.62, 42.35], [0.08, 5.09, 42.41], [6.31, 6.84, 42.4], [3.81, 7.73, 40.93], [1.31, 5.96, 40.93], [6.32, 6.85, 39.48], [2.56, 6.85, 39.48], [1.31, 8.62, 39.48], [1.31, 5.96, 38.03], [3.81, 7.73, 38.03], [1.31, 8.62, 36.58], [0.05, 5.07, 36.58], [6.32, 6.85, 36.58], [3.81, 7.73, 35.13], [1.31, 5.96, 35.13], [6.32, 6.85, 33.68], [2.56, 6.85, 33.68], [1.31, 8.62, 33.68], [1.31, 5.96, 32.22], [3.81, 7.73, 32.22], [1.31, 8.6, 30.77], [0.06, 5.07, 30.79], [6.32, 6.88, 30.82], [3.86, 7.67, 29.25], [1.27, 6.04, 29.33], [6.24, 6.86, 27.89], [2.48, 6.85, 27.84], [1.46, 8.78, 28.0], [4.03, 6.95, 26.26], [6.51, 4.32, 46.32], [1.29, 3.28, 45.36], [5.24, 3.41, 45.22], [3.72, 5.01, 45.24], [3.59, 2.26, 44.06], [6.13, 4.05, 43.6], [3.84, 5.08, 42.35], [2.59, 1.54, 42.41], [1.3, 3.29, 42.4], [6.32, 4.19, 40.93], [3.81, 2.41, 40.93], [1.31, 3.3, 39.48], [5.07, 3.3, 39.48], [3.81, 5.07, 39.48], [3.81, 2.41, 38.03], [6.32, 4.19, 38.03], [3.81, 5.07, 36.58], [2.56, 1.53, 36.58], [1.31, 3.3, 36.58], [6.32, 4.19, 35.13], [3.81, 2.41, 35.13], [1.31, 3.3, 33.68], [5.07, 3.3, 33.68], [3.81, 5.07, 33.68], [3.81, 2.41, 32.22], [6.32, 4.19, 32.22], [3.76, 5.07, 30.76], [2.57, 1.54, 30.78], [1.29, 3.31, 30.79], [6.23, 4.21, 29.46], [3.74, 2.42, 29.36], [1.23, 3.34, 27.71], [5.17, 3.16, 28.07], [3.4, 4.85, 27.81], [5.79, 4.51, 26.76]], "relaxed_positions_A": [[3.78, 6.37, 7.44], [3.76, 4.11, 7.96], [3.76, 1.55, 7.77], [3.76, 7.93, 9.27], [7.52, 5.18, 9.84], [2.06, 1.17, 9.62], [5.46, 1.18, 9.62], [5.6, 3.83, 9.58], [5.71, 9.4, 9.52], [1.92, 3.83, 9.57], [1.8, 9.39, 9.51], [3.76, 1.48, 11.39], [0.0, 1.29, 11.17], [0.0, 9.35, 11.28], [3.76, 4.07, 11.47], [3.76, 6.58, 11.49], [7.52, 6.78, 11.53], [0.0, 2.66, 13.28], [3.76, 0.0, 13.28], [5.64, 6.65, 13.28], [1.88, 6.65, 13.28], [1.77, 9.23, 13.28], [1.99, 4.07, 13.28], [5.75, 9.23, 13.28], [5.53, 4.07, 13.28], [0.0, 6.72, 15.05], [3.76, 6.57, 15.05], [3.76, 3.99, 15.16], [0.0, 9.3, 15.16], [0.0, 1.25, 15.27], [3.76, 1.41, 15.27], [3.76, 7.98, 17.04], [0.0, 5.32, 17.04], [1.88, 1.33, 17.04], [5.64, 1.33, 17.04], [5.53, 3.91, 17.04], [5.75, 9.38, 17.04], [1.99, 3.91, 17.04], [1.77, 9.38, 17.04], [3.76, 1.41, 18.81], [0.0, 1.25, 18.81], [0.0, 9.3, 18.92], [3.76, 3.99, 18.92], [3.76, 6.57, 19.03], [0.0, 6.72, 19.03], [-0.0, 2.59, 20.84], [3.82, 10.52, 20.71], [5.64, 6.67, 20.79], [1.9, 6.67, 20.8], [1.78, 9.21, 20.81], [1.95, 4.07, 20.73], [5.86, 9.22, 20.94], [5.58, 4.07, 20.65], [0.01, 6.77, 22.51], [3.81, 6.5, 22.64], [3.78, 3.88, 22.48], [0.22, 9.25, 22.9], [0.12, 1.17, 22.86], [3.8, 1.29, 22.68], [4.09, 8.06, 24.63], [0.19, 5.09, 24.18], [1.94, 1.18, 24.69], [5.58, 1.3, 24.32], [5.71, 3.82, 24.04], [6.03, 9.55, 25.26], [2.13, 3.75, 24.41], [2.09, 9.35, 24.53], [3.97, 1.92, 26.14], [4.07, 4.96, 25.85], [0.94, 6.26, 26.07], [1.5, 0.78, 46.33], [3.8, 10.38, 45.37], [0.23, 10.5, 45.22], [6.22, 1.47, 45.25], [6.1, 9.36, 44.06], [1.11, 0.51, 43.6], [6.34, 1.54, 42.35], [5.1, 8.64, 42.41], [3.8, 10.39, 42.4], [1.31, 0.65, 40.94], [6.32, 9.51, 40.94], [3.81, 10.4, 39.49], [0.05, 10.4, 39.49], [6.32, 1.53, 39.49], [6.32, 9.51, 38.04], [1.31, 0.65, 38.04], [6.32, 1.53, 36.58], [5.07, 8.62, 36.58], [3.81, 10.4, 36.58], [1.31, 0.65, 35.13], [6.32, 9.51, 35.13], [3.81, 10.4, 33.68], [0.05, 10.4, 33.68], [6.32, 1.53, 33.68], [6.32, 9.51, 32.23], [1.31, 0.65, 32.23], [6.37, 1.5, 30.85], [5.09, 8.6, 30.76], [3.81, 10.37, 30.77], [1.32, 0.64, 29.31], [6.26, 9.46, 29.16], [3.84, 10.22, 27.94], [0.18, 10.48, 27.85], [6.38, 1.54, 28.19], [0.95, 1.01, 26.4], [4.0, 7.87, 46.33], [6.31, 6.83, 45.37], [2.74, 6.96, 45.22], [1.21, 8.56, 45.25], [1.09, 5.81, 44.06], [3.62, 7.6, 43.6], [1.33, 8.63, 42.35], [0.08, 5.09, 42.41], [6.31, 6.84, 42.4], [3.81, 7.74, 40.94], [1.31, 5.96, 40.94], [6.32, 6.85, 39.49], [2.56, 6.85, 39.49], [1.31, 8.62, 39.49], [1.31, 5.96, 38.04], [3.81, 7.74, 38.04], [1.31, 8.62, 36.58], [0.05, 5.08, 36.58], [6.32, 6.85, 36.58], [3.81, 7.74, 35.13], [1.31, 5.96, 35.13], [6.32, 6.85, 33.68], [2.56, 6.85, 33.68], [1.31, 8.62, 33.68], [1.31, 5.96, 32.23], [3.81, 7.74, 32.23], [1.31, 8.61, 30.77], [0.06, 5.08, 30.79], [6.33, 6.88, 30.83], [3.85, 7.68, 29.27], [1.27, 6.03, 29.33], [6.25, 6.86, 27.91], [2.48, 6.87, 27.85], [1.45, 8.78, 28.02], [4.03, 6.96, 26.28], [6.51, 4.33, 46.33], [1.29, 3.29, 45.37], [5.24, 3.42, 45.22], [3.72, 5.01, 45.25], [3.59, 2.27, 44.06], [6.13, 4.05, 43.6], [3.84, 5.08, 42.35], [2.59, 1.55, 42.41], [1.3, 3.3, 42.4], [6.32, 4.19, 40.94], [3.81, 2.42, 40.94], [1.31, 3.31, 39.49], [5.07, 3.31, 39.49], [3.81, 5.08, 39.49], [3.81, 2.42, 38.04], [6.32, 4.19, 38.04], [3.81, 5.08, 36.58], [2.56, 1.53, 36.58], [1.31, 3.31, 36.58], [6.32, 4.19, 35.13], [3.81, 2.42, 35.13], [1.31, 3.31, 33.68], [5.07, 3.31, 33.68], [3.81, 5.08, 33.68], [3.81, 2.42, 32.23], [6.32, 4.19, 32.23], [3.77, 5.07, 30.76], [2.57, 1.54, 30.78], [1.29, 3.32, 30.8], [6.24, 4.21, 29.46], [3.74, 2.42, 29.36], [1.22, 3.35, 27.72], [5.17, 3.16, 28.07], [3.4, 4.85, 27.83], [5.79, 4.52, 26.77]], "largest_force_eV_per_A": 0.041}, "notes_on_the_results": {"warnings": ["MgSc₂S₄'s bare levels, and so the dipole, are those of its partly filled plane, and may be far from a real surface's. So may the line-up, where the crystals hardly bond.", "In the slab of BaZrO₃, the elements' potentials have shifted from the bulk's by amounts that differ by 0.36 eV, and their mean places its edges.", "BaZrO₃'s bare levels, and so the dipole, are those of its partly filled plane, and may be far from a real surface's. So may the line-up, where the crystals hardly bond.", "The joined cell has rearranged, moving an atom of S in MgSc₂S₄ by 2.9 Å, and another search could end elsewhere.", "The crystals have begun to react or mix, and the values include that. These atoms have lost at least half of their shortest bonds to their own crystal, and are bonded to the other: 1 S of MgSc₂S₄ (from Sc to Zr).", "Alone, the slab of MgSc₂S₄ has rearranged, moving an atom of S by 1.5 Å. Its bare levels are that slab's, and the work is measured against it."]}, "run_times": ["structure search with the learned potential PET-MAD and D3 (175 atoms): 984 s on 16 vCPUs (AMD EPYC).", "r²SCAN+rVV10 potentials and edges of a bulk crystal in our DFT code, 2 runs (5 to 14 atoms): 5 to 10 s each on 16 vCPUs (AMD EPYC).", "HSE06 band edges of a bulk crystal in our DFT code, 2 runs (5 to 14 atoms): 5 to 12 s each on 16 vCPUs (AMD EPYC).", "r²SCAN+rVV10 relaxation of a slab in our DFT code, 3 runs (70 to 175 atoms): 37 to 313 s each on 16 vCPUs (AMD EPYC, Intel Xeon).", "r²SCAN+rVV10 single point of a slab in our DFT code, 3 runs (70 to 175 atoms): 25 to 205 s each on 16 vCPUs (AMD EPYC, Intel Xeon)."]}